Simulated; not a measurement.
{"title": "Electromigration barriers: the Al interstitial in Al2Y", "crystal": {"formula": "Al2Y", "structure": "C15", "space group": "Fd-3m (227)", "r²SCAN conventional cell's edges in Å, and its angles": [7.855, 7.855, 7.855, 90.0, 90.0, 90.0]}, "method": "Plane-wave PAW DFT in our DFT code, in a periodic cell of 96 sites, at the perfect crystal's lattice at 0 K, with no spin–orbit coupling or zero-point energy. The learned potential PET-MAD proposed the starting structures, and gives none of the values. Structures and vibrations are r²SCAN's, without spin, with 0.25 eV of Gaussian smearing and k-points about 0.23 Å⁻¹ apart. Energies are single points on an interpolated mesh that is three times as fine, extrapolated from 0.15 eV of smearing to none, each with a search for lower electronic and magnetic states at 0.40 Å⁻¹. PBEsol and RPBE take those structures, scaled to their own volumes of the crystal. The smooth cutoff's middle is 360 eV in r²SCAN and 360 eV in the others. Each energy is corrected to zero pressure, by r²SCAN's stress and bulk modulus.", "lab_check": "This method missed its lab check. The main method differed from the measured values of 12 energies of vacancies' formation and migration by 12% on average; 5 elements' activation energies of self-diffusion by 3% on average; 5 elements' diffusion coefficients at high temperatures by a factor of 6.9 on average (all too low); 7 tracers' activation energies in compounds by 27% on average (5 too high); and 4 tracers' diffusion coefficients in compounds by a factor of 110 on average (all too low). Those are in Al, Co, Cu, Mo, MoSi2, Ni2Si, Ni3Al, NiAl, TiAl and W, and we found no firm value for Ru, Rh or Ir. Only the compounds' tracers were outside our limits. Compounds were taken as exactly stoichiometric, though a slight excess of one element can move their energies by more than these misses.", "our_tests": "In r²SCAN, in five or six crystals of high symmetry, cells of over twice the size moved 24 single defects' formation energies by 2% on average (0.13 eV at most), and 10 vacancies' barriers by 2% (0.08 eV). One of those cells' 9 searches for an interstitial missed its lowest form, by 0.2 eV. Denser k-points moved such energies by under 1% on average, and prefactors by up to threefold. A second search, on another potential, repeated 20 of 20 defects' barriers, and VASP's single points differed on 13 by under 1% on average (0.04 eV at most). A search can still miss a lower form or route. ", "about": "As this defect travels it carries 1 Al atom with it. A migration barrier is the highest saddle of the lowest route found on which the defect advances without end, over the lowest form that has the same atoms, which needn't lie on that route. How much it carries depends on its number too, so the activation energy adds its formation energy, with atoms taken from or given to the bulk. That is an effective energy at 300 °C, with the chemical potentials that the bulk's single defects set at the exact composition. Rates are from classical harmonic transition-state theory, with the forms in equilibrium with each other, and are poor for barriers under about 0.15 eV. All methods use r²SCAN's vibrations of all the free atoms, in which any mode under 1.0 THz counts as that, but for a saddle's unstable one. Diffusion is that of a walk on the listed hops. A hop with no prefactor of its own takes that of r²SCAN's limiting one, and a form with no vibrations of its own takes the entropy of r²SCAN's lowest. The walk's count of parallel paths can be threefold off. The temperatures stand for a working chip, an accelerated test and the hottest step in making its wiring, at zero pressure. The current's force isn't calculated here. Lengths are in Å, volumes in Å³, charges in e and moments in μB. Bader charges are rough, and are left out where the program found their basins unstable.", "search": {"about": "The potential tried the extra atom's hops, alone and in exchange with a neighbour. The defect could have at most two further misplaced atoms or empty sites, within about 5 Å. It sought no saddle over 7 eV. r²SCAN screened the likely hops by single points, and refined the lowest routes by climbing-image elastic bands.", "on the potential": {"forms": 4, "elastic bands": 519}, "in r²SCAN": {"single points": 9, "relaxations": 3, "elastic bands": 2}}, "effective formation energy of its lowest form, eV": {"r²SCAN": 3.86, "PBEsol": 3.67, "RPBE": 3.58, "spread": "0.28 eV, or 8% of their mean size"}, "supercell": [[7.8549, 7.8549, 7.8549], [-7.8549, 7.8549, 7.8549], [7.8549, -7.8549, 7.8549]], "perfect crystal, in r²SCAN": {"Al": {"mean Bader charge": -0.69, "mean Bader volume": 21.7}, "Y": {"mean Bader charge": 1.39, "mean Bader volume": 17.1}}, "forms, with energies over each method's lowest": [{"form": 1, "energy, eV": {"r²SCAN": 0.0, "PBEsol": 0.0, "RPBE": 0.0}, "in r²SCAN": {"parts": [{"part": "Al interstitial", "neighbours": {"Al": "3 at 2.44", "Y": "1 at 2.53"}}], "other atoms far off any site, with that distance": [["Y", 0.97]], "structure": {"elements, in order": "Al65Y32", "positions": [[10.8369, -2.8282, 10.8403], [2.9381, 2.938, 4.8482], [-2.8282, 10.8367, 10.8404], [4.9278, 4.9278, 4.9333], [6.8801, 4.9214, 6.8871], [6.8662, 2.9344, 8.8314], [0.9704, 10.8014, 14.7235], [8.8425, 4.8906, 8.8209], [6.8748, 0.961, 10.7952], [6.8842, -1.0155, 12.753], [8.8378, -0.9653, 10.7994], [8.842, 0.9609, 12.7624], [2.9615, -2.9642, 2.9399], [10.8058, 2.9343, 12.7711], [-2.9412, 2.9465, 10.8119], [4.8952, -2.9334, 4.9022], [6.849, -2.9272, 6.8546], [6.9344, -4.917, 8.8444], [0.9421, 2.982, 14.6106], [8.7969, -2.8283, 8.8004], [10.8015, 0.9703, 14.7236], [2.9344, 6.8661, 8.8314], [4.9215, 6.8801, 6.8872], [4.8907, 8.8423, 8.8209], [2.9293, 4.9036, 10.7853], [2.9482, 2.9481, 12.7239], [4.9036, 2.9293, 10.7853], [4.9001, 4.9, 12.7393], [-1.3615, 0.8431, 3.0844], [6.8061, 6.8059, 12.8313], [0.8433, -1.3615, 3.0843], [0.8433, 0.8432, 5.2887], [6.898, 4.9, 14.7372], [6.9133, 2.9481, 16.6891], [8.8519, 2.9292, 14.7336], [8.8519, 4.9035, 16.7079], [2.9615, 0.9875, 6.8916], [2.951, -0.9888, 8.8479], [4.8952, -0.9748, 6.8609], [4.9136, 0.9704, 8.8357], [-0.9652, 8.8377, 10.7994], [-1.0154, 6.8842, 12.753], [0.961, 6.8748, 10.7952], [0.961, 8.8419, 12.7624], [2.9466, -2.9413, 10.8119], [2.9344, 10.8058, 12.771], [-2.9641, 2.9615, 2.9399], [-2.9334, 4.8951, 4.9022], [2.9293, 8.8518, 14.7336], [2.9482, 6.9132, 16.6891], [4.9001, 6.8979, 14.7372], [4.9036, 8.8518, 16.708], [-0.9748, 4.8951, 6.8609], [-0.9887, 2.9509, 8.8479], [0.9875, 2.9614, 6.8916], [0.9704, 4.9136, 8.8358], [-0.98, 0.987, 10.8212], [6.8842, 6.8841, 20.6525], [0.9871, -0.9801, 10.8212], [0.9829, 0.9829, 12.7475], [2.982, 0.9421, 14.6105], [-4.9169, 6.9343, 8.8444], [-2.9272, 6.8489, 6.8546], [-2.8283, 8.7969, 8.8004], [1.0606, 1.0608, 2.8663], [0.0723, 0.0722, 0.0968], [5.8696, 1.9597, 5.8846], [3.8305, 0.0723, 3.8552], [5.8978, -1.9854, 9.8226], [3.9287, -3.9238, 7.8512], [9.8192, 1.9736, 9.8181], [7.8405, 0.0144, 7.8462], [5.8978, -5.8952, 5.9128], [11.7911, 0.0144, 11.7968], [1.9597, 5.8695, 5.8846], [0.0723, 3.8304, 3.8552], [1.9643, 1.9643, 9.8087], [-0.0372, -0.0373, 7.9377], [5.8618, 5.8618, 9.8177], [3.9312, 3.9311, 7.8537], [5.8943, 1.9374, 13.7428], [3.9362, -0.0145, 11.7679], [1.9647, -1.9932, 5.9206], [7.8177, 3.8445, 11.8196], [-1.9854, 5.8977, 9.8227], [-3.9238, 3.9286, 7.8512], [1.9737, 9.8191, 9.818], [0.0144, 7.8404, 7.8462], [1.9374, 5.8943, 13.7429], [-0.0144, 3.9361, 11.7679], [-1.9932, 1.9646, 5.9206], [3.8444, 7.8175, 11.8196], [5.8944, 5.8944, 17.6997], [4.087, 4.0868, 15.5504], [-5.8951, 5.8977, 5.9128], [0.0144, 11.791, 11.7967], [2.5232, 2.5232, 1.4043]]}}}, {"form": 2, "energy, eV": {"r²SCAN": 0.32, "PBEsol": 0.29, "RPBE": 0.25}, "in r²SCAN": {"parts": [{"part": "Al interstitial", "neighbours": {"Al": "1 at 2.28, 2 at 2.56, 1 at 2.90, 1 at 2.93", "Y": "2 at 2.68"}}], "dumbbell": "Al and Al share Al's site, 2.28 Å apart along about ⟨10-1⟩.", "other atoms far off any site, with that distance": [["Al", 1.14]]}}], "hops, with energies likewise": [{"hop": 1, "from form": 1, "to form": 1, "moves": ["Al goes 1.67 Å along about ⟨010⟩, from off the sites to Al's site", "Al goes 1.66 Å along about ⟨010⟩, from Al's site to off the sites"], "saddle, eV": {"r²SCAN": 0.27, "PBEsol": 0.26, "RPBE": 0.21}, "r²SCAN Vineyard prefactor from form 1, THz": 3.4}, {"hop": 2, "from form": 1, "to form": 2, "moves": ["Al goes 1.42 Å along about ⟨201⟩"], "saddle, eV": {"r²SCAN": 0.32, "PBEsol": 0.29, "RPBE": 0.25}, "note": "Its highest point is an end."}], "directions": {"in any direction": {"the hops in one period of r²SCAN's route, each in some orientation and sense": [1, 1], "limiting hop": {"r²SCAN": 1, "PBEsol": 1, "RPBE": 1}, "migration barrier, eV": {"r²SCAN": 0.27, "PBEsol": 0.26, "RPBE": 0.21, "spread": "0.06 eV, or 23% of their mean size"}, "activation energy, with its formation, eV": {"r²SCAN": 4.13, "PBEsol": 3.93, "RPBE": 3.79, "spread": "0.34 eV, or 9% of their mean size"}, "r²SCAN migration volume": 1.7, "rates": {"r²SCAN unstable mode, i THz": 1.0, "r²SCAN Vineyard prefactor from form 1, in the fixed cell, THz": 3.4, "prefactor with thermal expansion, as used, THz": 4.9, "log10 of the passages over one such saddle each way, per second, over the number of defects in the lowest form": {"100 °C": {"r²SCAN": 9.1, "PBEsol": 9.1, "RPBE": 9.9, "spread": 0.8}, "300 °C": {"r²SCAN": 10.4, "PBEsol": 10.4, "RPBE": 10.9, "spread": 0.5}, "400 °C": {"r²SCAN": 10.7, "PBEsol": 10.7, "RPBE": 11.1, "spread": 0.4}}}, "log10 of the defect's own diffusion coefficient at 300 °C, in cm²/s": {"r²SCAN": -4.8, "PBEsol": -4.7, "RPBE": -4.3}, "limiting saddle, in r²SCAN": {"moving atoms": [{"element": "Al", "off the straight line": 0.27, "neighbours": {"Al": "1 at 2.29, 2 at 2.57, 1 at 2.64", "Y": "1 at 2.59, 2 at 2.94"}}, {"element": "Al", "off the straight line": 0.27, "neighbours": {"Al": "1 at 2.29, 2 at 2.57, 1 at 2.64", "Y": "1 at 2.59, 2 at 2.94"}}], "structure": {"elements, in order": "Al65Y32", "positions": [[10.8323, -2.856, 10.8231], [2.9684, 2.9758, 4.9089], [-2.8915, 10.8367, 10.8199], [4.9241, 4.925, 4.9252], [6.8717, 4.9052, 6.8813], [6.8502, 2.9153, 8.8371], [0.9732, 10.7821, 14.7197], [8.884, 4.8812, 8.7288], [6.8412, 0.8922, 10.7778], [6.8704, -1.0204, 12.7668], [8.8368, -0.9819, 10.8004], [8.8595, 0.8922, 12.796], [3.0536, -2.9738, 2.8983], [10.8, 2.9153, 12.787], [-2.9374, 2.9272, 10.8091], [4.9011, -2.9497, 4.9107], [6.8572, -2.9298, 6.8582], [6.8735, -4.8791, 8.8138], [0.9624, 2.982, 14.6737], [8.814, -2.856, 8.8049], [10.8163, 0.966, 14.7427], [2.9526, 6.8653, 8.842], [4.9204, 6.873, 6.884], [4.9176, 8.8408, 8.8354], [2.9372, 4.9042, 10.7954], [2.9319, 2.9456, 12.7504], [4.8553, 2.9093, 10.781], [4.8784, 4.8954, 12.7697], [-1.09, 1.0099, 2.9929], [6.8269, 6.8734, 12.8104], [0.6795, -2.0442, 3.2484], [0.9346, 1.0097, 5.0174], [6.8675, 4.8953, 14.759], [6.8868, 2.9455, 16.7053], [8.8563, 2.9091, 14.7821], [8.8418, 4.9042, 16.7001], [2.947, 0.9859, 6.8647], [2.9404, -0.9896, 8.8298], [4.8983, -0.9819, 6.862], [4.8945, 0.9661, 8.8208], [-0.9734, 8.8418, 10.8055], [-0.9889, 6.8807, 12.759], [0.9819, 6.873, 10.8004], [0.9853, 8.8346, 12.758], [2.9395, -2.9436, 10.8039], [2.9469, 10.8004, 12.7655], [-2.9537, 2.9639, 2.937], [-2.9436, 4.9028, 4.9028], [2.9391, 8.8432, 14.7298], [2.9482, 6.9115, 16.689], [4.8981, 6.8772, 14.7391], [4.9074, 8.8432, 16.6981], [-0.9753, 4.9028, 6.8711], [-0.9832, 2.9456, 8.8354], [0.9905, 2.9639, 6.8811], [0.9785, 4.9113, 8.8429], [-0.9757, 0.9798, 10.7971], [6.8782, 6.8807, 20.626], [0.9819, -0.9819, 10.8004], [0.9768, 0.9869, 12.7557], [2.9512, 0.9958, 14.6968], [-4.8632, 6.8726, 8.7906], [-2.9343, 6.8689, 6.8618], [-2.9146, 8.8506, 8.8312], [1.2843, 0.081, 2.6427], [0.012, 0.0359, -0.0098], [5.8879, 1.9591, 5.8916], [3.9368, 0.0357, 3.9153], [5.8836, -1.9676, 9.8137], [3.928, -3.9229, 7.8516], [9.7968, 1.97, 9.8404], [7.8499, 0.0039, 7.8473], [5.8906, -5.8958, 5.8944], [11.7899, 0.0038, 11.7873], [1.9687, 5.8872, 5.8988], [0.0219, 3.921, 3.9056], [1.9553, 1.959, 9.807], [-0.0055, -0.0097, 7.8608], [5.8818, 5.8554, 9.8307], [3.9308, 3.932, 7.8544], [5.8436, 1.8907, 13.7936], [3.9173, -0.0095, 11.7738], [1.9518, -1.9996, 5.901], [7.6507, 3.5422, 11.9867], [-1.9578, 5.9008, 9.813], [-3.9202, 3.9162, 7.8477], [1.9753, 9.8138, 9.8271], [0.0085, 7.8453, 7.8651], [1.9553, 5.9007, 13.7358], [-0.0115, 3.9321, 11.7738], [-1.9709, 1.9749, 5.8984], [3.9215, 7.8451, 11.7879], [5.9014, 5.9006, 17.682], [3.9751, 4.0005, 15.6621], [-5.8856, 5.9008, 5.8852], [0.0085, 11.787, 11.7939], [2.1682, 2.349, 1.7591]]}}}}, "for reference, copper's vacancy, calculated alike": {"migration barrier, eV": {"r²SCAN": 0.81, "PBEsol": 0.82, "RPBE": 0.69}, "activation energy, with its formation, eV": {"r²SCAN": 1.96, "PBEsol": 2.07, "RPBE": 1.68}}, "run_times": ["r²SCAN relaxation of the crystal, and its stresses in each functional, in our DFT code (6 atoms): 37 s on 16 vCPUs (AMD EPYC).", "r²SCAN relaxation in our DFT code (96 atoms): 11 s on 16 vCPUs (AMD EPYC).", "r²SCAN single point, with a search for lower electronic states, in our DFT code (96 atoms): 258 s on 16 vCPUs (AMD EPYC).", "PBEsol single point, with a search for lower electronic states, in our DFT code (96 atoms): 77 s on 16 vCPUs (AMD EPYC).", "RPBE single point, with a search for lower electronic states, in our DFT code (96 atoms): 100 s on 16 vCPUs (AMD EPYC).", "r²SCAN vibrations in our DFT code, 4 runs (96 to 97 atoms): 9 to 83 s each on one H200.", "search for forms and paths on a learned potential (97 atoms): 6,128 s on 16 vCPUs (AMD EPYC).", "r²SCAN single points on proposed structures in our DFT code, 2 runs (97 atoms): 8 to 10 s each on one H200.", "r²SCAN relaxation in our DFT code, 3 runs (97 atoms): 7 to 8 s each on one H200.", "r²SCAN climbing-image elastic band in our DFT code, 2 runs (97 atoms): 12 to 14 s each on one H200.", "r²SCAN single point, with a search for lower electronic states, in our DFT code, 4 runs (97 atoms): 13 to 19 s each on one H200.", "PBEsol single point, with a search for lower electronic states, in our DFT code, 4 runs (97 atoms): 10 to 11 s each on one H200.", "RPBE single point, with a search for lower electronic states, in our DFT code, 4 runs (97 atoms): 10 to 21 s each on one H200."]}